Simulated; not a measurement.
{"property": "nucleation of a metal on a surface: a small cluster, flat against heaped", "metal": "Al", "atoms": 4, "substrate": "bare MgO(100)", "series": ["Al clusters on bare MgO(100), by the number of atoms", "Clusters of 4 atoms on bare MgO(100), by the metal", "Clusters of 4 Al atoms, by the substrate"], "slab": "The slab was cut from the bulk crystal, with 3 planes, of which the lowest is held. Its back is bare and relaxed. Its cell has 96 atoms.", "method": "Plane-wave PAW DFT, with a dipole correction, a 2×2 k-mesh shifted off Γ and 0.03 eV of Gaussian smearing, from which the energies are extrapolated to none. r²SCAN+rVV10 (cutoff 570 eV) chose the structures. PBEsol (510 eV) and rev-vdW-DF2 (510 eV) relaxed those again wherever they give a value, with no wider search. All are on r²SCAN+rVV10's lattice. HSE06+D3(BJ) (510 eV) gives single points on r²SCAN+rVV10's structures. In the DFT code each final energy had a search for lower electronic states with collinear spins, which doesn't try every magnetic order. There is no spin–orbit, zero-point or thermal term, and no vibrations were calculated. The free atom is in each method's lowest state, which needn't be the real atom's.", "search": "The learned potentials PET-MAD-S v1.6.0 and PET-OMat-S v1.0.0 (with D3) and a third one relaxed 450 random, grown and altered starts, and any that split or came within 4.3 Å of its periodic image was dropped. r²SCAN+rVV10 at 450 eV on a 1×1 k-mesh shifted off Γ began to relax 14 of their low structures, and went on with 3, of which 2 had the full settings. A potential also chose some of the relaxations' steps, but every structure here ends on DFT's own forces (at most 0.06 eV/Å, or 0.08 in the other relaxed methods).", "definitions": "A cluster is heaped if an atom sits on top of others, or stands over 1.2 Å above one and clearly further from the slab, so an upright one counts. Any other is called flat, and can be tilted, puckered or even three-dimensional. Either may be a saddle. One under which a bond of the slab has parted counts apart, as reacted. Reactions, alloying and defects weren't searched for. But for their difference, the energies are of the lower of flat and heaped, and a positive binding is a gain.", "known_errors": "This method missed our own marks against measurements. In r²SCAN+rVV10, dimers' binding on metals had a median error of 47% (0.09 eV; always guessing the measured median gives 34%), too strong in 6 of 14, with the right sign in 10 of 11 changes over 0.1 eV. Lone atoms' binding, nearly all on metals, had a median error of 26% (0.53 eV; always guessing the measured median gives 15%), too strong in 21 of 26, with the right sign in 48 of 62 changes over 0.1 eV. Whether the flat cluster of six is the lower gave the observed wetting in 50 of 59 pairs, and wrongly said 'wets' in 9 and 'does not wet' in 0, while guessing that metals alone are wetted gets 50. No nitride, silica or passivated face was among these. A search of twice the effort from another seed, on 25 random pairs of this sort, ended over 0.1 eV lower for 8 of 129 structures and as much higher for 1 (by at most 1.2 eV, or 11% of that one's binding against free atoms). It found 6 forms that the first hadn't, and missed 3. With a denser mesh (and a metal one layer thicker) or a wider sheet, the binding per atom of 12 clusters of four against free atoms moved by at most 0.09 eV (2%). Heaped less flat moved by at most 0.11 eV (10% of its mean size), but for one case whose new search missed the lowest heap, by 2.0 eV.", "energies_eV": {"heaped less flat, for the whole cluster (positive if flat is lower)": {"r²SCAN+rVV10": 0.75, "PBEsol": 0.72, "HSE06+D3(BJ)": 0.83}, "binding per atom, against lone adatoms": {"r²SCAN+rVV10": 1.16, "PBEsol": 1.28, "rev-vdW-DF2": 1.12, "HSE06+D3(BJ)": 1.19}, "binding of the last atom, against a lone adatom": {"r²SCAN+rVV10": 2.14, "PBEsol": 2.37, "rev-vdW-DF2": 2.11}, "energy per atom over the bulk metal": {"r²SCAN+rVV10": 1.11, "PBEsol": 1.12, "rev-vdW-DF2": 0.98}, "binding per atom, against free atoms": {"r²SCAN+rVV10": 2.63, "PBEsol": 2.69, "rev-vdW-DF2": 2.37, "HSE06+D3(BJ)": 2.7}, "binding against two clusters, of 2 and 2 atoms": {"r²SCAN+rVV10": 2.0, "PBEsol": 2.36, "rev-vdW-DF2": 2.09, "HSE06+D3(BJ)": 2.13}}, "agreement_on_the_sign": {"heaped less flat, for the whole cluster (positive if flat is lower)": "all 3 methods agree", "binding per atom, against lone adatoms": "all 4 methods agree"}, "changes_of_form": ["In rev-vdW-DF2 the heaped cluster became flat."], "structures_in_r²SCAN+rVV10": {"surface_cell_ang": [[11.87, 0.0], [0.0, 11.87]], "flat": {"shape": "planar", "raised_atoms": 0, "distances_between_neighbours_ang": [2.71, 2.71, 2.71, 2.71], "each_atom's_nearest_in_the_slab_ang": ["O 2.00", "O 1.99", "O 1.99", "O 1.99"], "heights_over_the_clean_slab's_highest_atom_but_H_ang": [2.03, 2.03, 2.03, 2.03], "largest_move_of_a_slab_atom_but_H_ang": 0.13, "bader_charge_e": 0.39, "atoms'_Hirshfeld_moments_muB": [0.0, 0.0, 0.0, 0.0], "moment_of_the_cell_muB": 0.0, "highest_filled_and_lowest_empty_level_on_the_mesh_from_the_vacuum_eV": [-4.41, -2.87], "binding_within_the_cluster_lifted_off_and_frozen_eV": 6.28, "binding_of_that_frozen_cluster_to_the_slab_eV": 4.24, "distance_to_its_periodic_image_ang": 9.2, "atoms_from_its_middle_ang": ["Al -1.36 -1.36 0.00", "Al 1.36 -1.36 0.00", "Al -1.36 1.36 0.00", "Al 1.36 1.36 0.00"], "nearest_slab_atoms_ang": ["O 1.49 -1.49 -1.99", "O -1.49 1.48 -1.99", "O 1.49 1.48 -1.99", "O -1.49 -1.49 -1.99", "Mg 0.00 0.00 -2.13", "Mg 3.08 0.00 -2.00", "Mg 0.00 3.08 -2.00", "Mg -3.08 0.00 -2.00", "Mg 0.00 -3.09 -2.00", "Mg -3.02 3.01 -2.03", "Mg 3.02 3.02 -2.03", "Mg 3.02 -3.02 -2.03", "Mg -3.02 -3.02 -2.03"]}, "heaped": {"shape": "three-dimensional", "raised_atoms": 1, "distances_between_neighbours_ang": [2.58, 2.58, 2.61, 2.61, 2.77], "each_atom's_nearest_in_the_slab_ang": ["O 1.95", "O 1.95", "Mg 3.50", "O 1.95"], "heights_over_the_clean_slab's_highest_atom_but_H_ang": [2.01, 2.0, 3.47, 2.01], "largest_move_of_a_slab_atom_but_H_ang": 0.15, "atoms'_Hirshfeld_moments_muB": [-0.2, 0.0, 0.0, 0.2], "moment_of_the_cell_muB": 0.0, "highest_filled_and_lowest_empty_level_on_the_mesh_from_the_vacuum_eV": [-4.24, -3.36], "binding_within_the_cluster_lifted_off_and_frozen_eV": 6.43, "binding_of_that_frozen_cluster_to_the_slab_eV": 3.34, "distance_to_its_periodic_image_ang": 9.3, "atoms_from_its_middle_ang": ["Al -1.60 -1.26 -0.36", "Al 1.00 -1.00 -0.37", "Al -0.66 0.66 1.09", "Al 1.26 1.60 -0.36"], "nearest_slab_atoms_ang": ["O 1.26 -1.26 -2.29", "O -1.81 -1.20 -2.30", "O 1.20 1.81 -2.30", "Mg -0.38 0.38 -2.39", "Mg -0.26 -2.82 -2.34", "Mg 2.82 0.26 -2.34", "Mg -3.30 -2.74 -2.40", "Mg 2.74 3.30 -2.40", "Mg -3.32 0.33 -2.38", "Mg -0.33 3.32 -2.38", "Mg 2.75 -2.75 -2.42"]}}, "states_in_HSE06+D3(BJ)": {"flat": {"moment_of_the_cell_muB": 0.0, "highest_filled_and_lowest_empty_level_on_the_mesh_from_the_vacuum_eV": [-4.54, -2.69]}, "heaped": {"moment_of_the_cell_muB": 0.0, "highest_filled_and_lowest_empty_level_on_the_mesh_from_the_vacuum_eV": [-4.38, -3.12]}, "clean slab": {"band_edges_from_the_vacuum_on_a_2x2_mesh_through_Gamma_eV": [-6.11, -1.22]}, "D3's_part_of_heaped_less_flat_which_can_jump_with_coordination_eV": 0.16}, "lone_adatom": {"binding_against_the_free_atom_eV": {"r²SCAN+rVV10": 1.47, "PBEsol": 1.41, "rev-vdW-DF2": 1.24, "HSE06+D3(BJ)": 1.52}, "in_r²SCAN+rVV10": {"each_atom's_nearest_in_the_slab_ang": ["O 1.88"], "heights_over_the_clean_slab's_highest_atom_but_H_ang": [2.07], "largest_move_of_a_slab_atom_but_H_ang": 0.19, "bader_charge_e": 0.16, "atoms'_Hirshfeld_moments_muB": [0.5], "moment_of_the_cell_muB": 1.0, "highest_filled_and_lowest_empty_level_on_the_mesh_from_the_vacuum_eV": [-3.02, -2.35]}}, "free_atom's_unpaired_electrons": {"r²SCAN+rVV10": 1.0, "PBEsol": 1.0, "rev-vdW-DF2": 1.0, "HSE06+D3(BJ)": 1.0}, "bulk_metal_cohesive_energy_eV": {"r²SCAN+rVV10": 3.74, "PBEsol": 3.81, "rev-vdW-DF2": 3.35}, "clean_slab_in_r²SCAN+rVV10": {"band_edges_from_the_vacuum_on_a_2x2_mesh_through_Gamma_eV": [-5.46, -1.36]}, "other_runs": "Those of the lone adatom, the clean slab and the other references are in this pair's record of two atoms, and each smaller cluster's in its own.", "run_times": ["relaxations with a learned potential, and not DFT, 5 runs (100 atoms): 1 to 18 s each on one shared H100.", "search for a cluster's structures on the learned potential PET-MAD-S v1.6.0 (100 atoms): 342 s on 8 vCPUs (Intel Xeon).", "search for a cluster's structures on the learned potential PET-OMat-S v1.0.0 (100 atoms): 302 s on 8 vCPUs (Intel Xeon).", "r²SCAN+rVV10 points of a first look at a cluster, in the DFT code, 6 runs (100 atoms): 88 to 278 s each on 8 vCPUs (AMD EPYC, Intel Xeon).", "r²SCAN+rVV10 points of a first look at a cluster (first steps chosen on PET-MAD-S v1.6.0, corrected to them), in the DFT code, 4 runs (100 atoms): 114 to 289 s each on 8 vCPUs (AMD EPYC, Intel Xeon).", "r²SCAN+rVV10 points of a first look at a cluster (first steps chosen on PET-OMat-S v1.0.0, corrected to them), in the DFT code, 4 runs (100 atoms): 100 to 439 s each on 8 vCPUs (AMD EPYC, Intel Xeon).", "r²SCAN+rVV10 points that relax a cluster (first steps chosen on PET-OMat-S v1.0.0, corrected to them), in the DFT code (100 atoms): 45 s on 8 vCPUs (AMD EPYC).", "r²SCAN+rVV10 points that relax a cluster (first steps chosen on PET-MAD-S v1.6.0, corrected to them), in the DFT code, 2 runs (100 atoms): 238 to 752 s each on 8 vCPUs (AMD EPYC, Intel Xeon).", "r²SCAN+rVV10 points that relax a cluster, with the search for lower states (first steps chosen on PET-OMat-S v1.0.0, corrected to them), in the DFT code (100 atoms): 403 s on 16 vCPUs (AMD EPYC).", "r²SCAN+rVV10 points that relax a cluster, with the search for lower states (first steps chosen on PET-MAD-S v1.6.0, corrected to them), in the DFT code (100 atoms): 2,340 s on 16 vCPUs (Intel Xeon).", "PBEsol points that relax a cluster, with the search for lower states (first steps chosen on PET-OMat-S v1.0.0, corrected to them), in the DFT code (100 atoms): 123 s on 16 vCPUs (AMD EPYC).", "rev-vdW-DF2 points that relax a cluster, with the search for lower states (first steps chosen on PET-OMat-S v1.0.0, corrected to them), in the DFT code (100 atoms): 134 s on 16 vCPUs (AMD EPYC).", "HSE06+D3(BJ) single point of a cluster on its slab, with the search for lower states, in the DFT code, 2 runs (100 atoms): 2,033 to 2,677 s each on 32 vCPUs (AMD EPYC 9755, Intel Xeon).", "r²SCAN+rVV10 single points of a cluster lifted off its slab, with the search for lower states, in the DFT code, 2 runs (4 atoms): 264 to 430 s each on 8 vCPUs (Intel Xeon).", "PBEsol points that relax a cluster, with the search for lower states (first steps chosen on PET-MAD-S v1.6.0, corrected to them), in the DFT code (100 atoms): 140 s on 16 vCPUs (AMD EPYC).", "rev-vdW-DF2 points that relax a cluster, with the search for lower states (first steps chosen on PET-MAD-S v1.6.0, corrected to them), in the DFT code (100 atoms): 1,350 s on 16 vCPUs (Intel Xeon)."]}